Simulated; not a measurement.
{"property": "local vibrational modes of a defect", "host": "monoclinic HfO₂", "formula": "HfO2", "defect": "C on a site of O paired with C on a site of O", "symbol": "C_O–C_O", "charge": "+2", "space_group_of_the_host": "P2_1/c", "series": ["Local modes of C on a site of O paired with another defect, in monoclinic HfO₂", "Local modes of C_O–C_O in monoclinic HfO₂, by charge", "Local modes of C_O–C_O(+2) across hosts"], "method": "Every value is calculated by DFT, and not measured, in the plane-wave PAW program VASP 6.6.1, and is in the meta-GGA r²SCAN unless it's under another method's name. The cell has 96 sites, on the lattice of r²SCAN in our DFT code, with one mean-value k-point, a cutoff of 500 eV and the PAW files C_GW_new, Hf_sv_GW and O_GW_new. Its charge has a uniform background, and its forces no correction for that. Each run began with a rough one in PBEsol, from neutral atoms, whose mismatch in charge can set off a BRMIX warning there. The form and spin that it starts from were the lowest at this charge in HSE06, in a search of many sites, shapes and spins in our DFT code, on an earlier build, in which this charge is stable for some Fermi levels. That leaves out states whose carrier spreads into the host's bands. Such a search misses a lower form in about 4% of cases. r²SCAN relaxed that start, and moved each light atom (C#2 and C#1) by ±0.02 Å along three axes. The other force constants began as the perfect supercell's in r²SCAN, with guessed springs for new bonds. Those that a local mode needs were then calculated, by further moves along it, until at least 95% of it lay along calculated moves. That analysis is by our own code. To compare methods, the screened hybrid HSE06 and the GGAs PBEsol and RPBE were each set to relax the defect in that cell, and to move it there along the highest of those modes, up to three (only the highest of a degenerate set), allowing for a small change in their shape. All keep that one lattice. Each method's own would change its values. There is no dispersion term, spin–orbit coupling, temperature or zero-point expansion of the lattice.", "lab_check": "For modes of heavier atoms, r²SCAN passed a check against 45 measured lines in semiconductors, with none in an oxide. It found no mode for one. Its harmonic values of the rest were 2.0% off on average and 9% at worst, and its changes between defects in one host were 8% off, with the right sign in 269 of the 270 that were over 3%. HSE06 was about 2% off, and PBEsol and RPBE 3 to 4% too low. Over both H and heavier atoms, 45 isotope shifts were 4.6% off. Most of the measured lines were read in abstracts, reviews and tables, and no mode in a gap of the host's bands was among them.", "known_error": "In 95 defects in oxides, nitrides and other crystals with wide gaps, a cell of about twice this size changed local modes by 0.5% on average and 2.6% at most, but for one that relaxed otherwise. A 2×2×2 k-mesh changed those of about 120 defects by 0.2% on average and 3% at most. Harder PAW files at 950 eV changed 115 defects' modes by 0.5% on average and 7% at most. Moving every atom changed three defects' by at most 0.2%. A mode near a band's edge can count as local in one cell and not in another, and one can be missed if it's weakly localised, above all in a gap, or if it lies mostly on a displaced neighbour. Under 1,000 cm⁻¹ HSE06's values, which come from its forces, are now and then rough. ", "definitions": "A local mode here lies outside the perfect crystal's phonon bands (over 1% above their top, or in a gap and 2.5% clear of them), and has at least 30% of its kinetic energy on the light atoms and their neighbours. The defect's other atoms may have modes of their own, which are given apart, and only where they were calculated and lie over 2% above the bands. The point group is that of the atoms within about 3 Å of the defect, to 0.05 Å. Modes that it makes degenerate are given as one, at their mean, since the cell's shape and its k-points can split them, and can lower the point group too. Wavenumbers are harmonic unless they're called anharmonic, and are for each element's commonest isotope. Whether a mode shows in infrared absorption or Raman scattering isn't calculated. A light atom's force constants and own wavenumbers are with every other atom held, along its three principal axes, and aren't lines of a spectrum. Its quartiles are those of the wavenumbers among which its kinetic energy along that axis is shared once all atoms move. Inside the host's bands these are rough, since they rest mostly on the perfect crystal's force constants, and are no sharp lines. A small v is a vacancy.", "notes": ["In its shape's description a list of an atom's neighbours stops at twelve, so more can lie within its range of lengths."], "structure_in_r²SCAN": {"shape": "One C lies 0.98 Å from a 3-fold site of O, with 1 C at 1.25 Å, 3 Hf at 2.34 to 2.74 Å and 6 O at 2.56 to 2.96 Å. One C lies 0.91 Å from a 3-fold site of O, with 1 C at 1.25 Å, 4 Hf at 2.35 to 3.02 Å and 7 O at 2.62 to 2.98 Å. Those two atoms are 1.25 Å apart.", "point_group": "C1", "atoms_Å": {"C#1": "0.000 0.000 0.000", "C#2": "0.212 -1.176 0.356", "Hf#3": "-2.043 -0.752 0.851", "Hf#4": "1.264 -3.319 0.236", "Hf#5": "1.350 1.966 0.333", "Hf#6": "0.785 -1.026 2.974", "Hf#7": "-1.272 1.496 -1.914"}, "largest_force_left_eV/Å": 0.009}, "electrons_in_r²SCAN": {"net_spin_μB": 0, "least_gap_within_one_spin_at_the_k_point_eV": 3.32, "energies_of_other_net_spins_above_it_unrelaxed_eV": {"2 μB": 3.08}}, "top_of_the_host's_phonon_bands_in_r²SCAN": "820 cm⁻¹, from the force constants of a perfect cell of 144 sites. Those lack the long-range field of the longest longitudinal optical waves, which may lie higher, or in a gap. Without that field a gap among the optical bands can also close, and a mode in it then isn't listed.", "local_modes": [{"r²SCAN_wavenumber_cm⁻¹": 1915, "degeneracy": 1, "lies": "133% above the host's phonon bands", "motion": "It mainly stretches C#1–C#2.", "shares_of_its_kinetic_energy": {"C#2": 0.5, "C#1": 0.5}, "moves_for_a_longest_of_1": {"C#1": "-0.16 0.94 -0.27", "C#2": "0.18 -0.94 0.28"}, "changes_of_bonds_with_those_moves": {"C#1–C#2": 1.99, "C#2–Hf#3": 0.28, "C#2–Hf#4": -0.91, "C#2–Hf#6": -0.26, "C#1–Hf#3": 0.26, "C#1–Hf#5": -0.64, "C#1–Hf#7": -0.78}, "isotopes_in_r²SCAN": [{"change": "¹³C in place of ¹²C at C#2 and C#1", "wavenumber_cm⁻¹": 1839, "shift_cm⁻¹": -75.3}], "by_method_cm⁻¹": {"r²SCAN": 1915, "HSE06": 1965, "PBEsol": 1857, "RPBE": 1866}, "methods'_range_as_%_of_their_mean": 5.7}], "light_atoms_in_r²SCAN": [{"atom": "C#2", "neighbours_Å": {"C#1": 1.247, "Hf#3": 2.348, "Hf#4": 2.39, "Hf#6": 2.685}, "principal_axes": [{"axis": "-0.19 0.94 -0.28", "force_constant_eV/Å²": 83.6, "own_wavenumber_cm⁻¹": 1376, "quartiles_cm⁻¹": [290, 1910, 1910]}, {"axis": "0.97 0.13 -0.19", "force_constant_eV/Å²": 9.42, "own_wavenumber_cm⁻¹": 462, "quartiles_cm⁻¹": [420, 450, 510]}, {"axis": "0.14 0.31 0.94", "force_constant_eV/Å²": 6.75, "own_wavenumber_cm⁻¹": 391, "quartiles_cm⁻¹": [310, 410, 440]}]}, {"atom": "C#1", "neighbours_Å": {"C#2": 1.247, "Hf#3": 2.338, "Hf#5": 2.408, "Hf#7": 2.742}, "principal_axes": [{"axis": "-0.14 0.95 -0.27", "force_constant_eV/Å²": 82.6, "own_wavenumber_cm⁻¹": 1368, "quartiles_cm⁻¹": [300, 670, 1910]}, {"axis": "0.94 0.05 -0.33", "force_constant_eV/Å²": 10.5, "own_wavenumber_cm⁻¹": 487, "quartiles_cm⁻¹": [450, 500, 520]}, {"axis": "0.30 0.30 0.90", "force_constant_eV/Å²": 5.41, "own_wavenumber_cm⁻¹": 350, "quartiles_cm⁻¹": [220, 360, 410]}]}], "bonds_by_method_Å": {"C#1–C#2": {"r²SCAN": 1.247, "HSE06": 1.242, "PBEsol": 1.259, "RPBE": 1.258}}, "host_crystal": {"primitive_cell_Å": ["5.1136 0.0000 -0.0068", "0.0000 5.1816 0.0000", "-0.8647 0.0000 5.2237"], "supercell_matrices": {"96 sites": [[0, 0, -2], [2, 0, 1], [-1, -2, 0]]}}, "run_times": ["r²SCAN relaxation, force constants and local modes, in VASP, in the small cell (96 atoms): 1,199 s on 32 vCPUs (AMD EPYC).", "HSE06 relaxation and displacements, in VASP, in the small cell (96 atoms): 4,237 s on 32 vCPUs (AMD EPYC).", "PBEsol relaxation and displacements, in VASP, in the small cell (96 atoms): 797 s on 16 vCPUs (AMD EPYC).", "RPBE relaxation and displacements, in VASP, in the small cell (96 atoms): 827 s on 16 vCPUs (Intel Xeon).", "r²SCAN single point at another spin, in VASP, in the small cell (96 atoms): 213 s on 32 vCPUs (AMD EPYC)."]}